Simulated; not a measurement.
{"formula": "CaYPd2P2", "space_group": "P-3m1", "property": "Bader charges", "method": {"name": "r²SCAN, with Bader's analysis of the density", "program": "our DFT code", "known_error": "In our tests on over 100 crystals, our DFT code's and VASP's mean charges of an element differed by 0.01 e in the median, and by about 0.3 e at most, in perchlorates, where our DFT code's match a calculation with all the electrons."}, "notes": ["A Bader charge is not an oxidation state: in a salt it's usually smaller, and in an alloy it also counts how the atoms share the space.", "Our own script averages the atoms' charges, and gives any maximum of the density on a bond between two like atoms of a non-metal or metalloid to those atoms.", "Electrons between the atoms, as in an electride, count as an atom's unless the density has a maximum there."], "structure": {"cell": {"a": 4.111, "c": 7.912}, "sites": [["Ca", "1a", 0, 0, 0], ["Y", "1b", 0, 0, 0.5], ["Pd", "2d", "1/3", "2/3", 0.2547], ["P", "2d", "1/3", "2/3", 0.7379]], "relaxed_in": "r²SCAN", "starting_structure": "a guess, made by putting other elements into a structure that a learned potential had relaxed, and scaling its cell"}, "values": {"mean_charges_e": {"Ca": 1.45, "Y": 1.86, "Pd": -0.65, "P": -1.0}, "mean_basin_volumes_Å3": {"Ca": 13.4, "Y": 14.7, "Pd": 21.4, "P": 22.4}}, "ground_state": {"method": "r²SCAN", "program": "our DFT code", "energy_above_hull_meV_per_atom": 0, "magnetic_order": "none"}, "run_times": {"this_property": ["Our DFT code, r²SCAN single point with Bader charges (6 atoms, 972 k-points): 14 s on 4 vCPUs (AMD EPYC)."]}}